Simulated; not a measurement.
{"formula": "RbGd(NH2)4", "space_group": "C2/c", "property": "effective masses", "method": {"name": "r²SCAN without spin–orbit coupling or phonons, as the bare bands' conductivity masses, averaged over each edge's carriers at 300 K", "program": "The DFT code and BoltzTraP2 26.3.1", "known_error": "We have no test on magnets or on bands as narrow as its holes', whose masses depend strongly on the functional, and whose real carriers often hop as small polarons."}, "notes": ["A carrier's mass is the harmonic mean over directions.", "The distance to the next band is the least at one k-point, among the states within 0.1 eV of the edge.", "Spin–orbit coupling on its heavy atoms can change the masses markedly.", "The moments are held in their order, which a real crystal may have lost at 300 K. Another order, even of nearly the same energy, can halve or double a heavy mass.", "Coordinates of k are in the reciprocal axes of the conventional cell.", "The remaining notes are on the crystal's structure and ground state.", "The gap in r²SCAN is typically 20 to 30% too narrow, by our tests.", "r²SCAN can choose the wrong magnetic order, or give one to a crystal that really has none."], "structure": {"cell": {"a": 7.322, "b": 17.286, "c": 5.907, "beta": 116.94}, "sites": [["Rb", "4e", 0, 0.1925, 0.25], ["Gd", "4e", 0, 0.433, 0.25], ["N", "8f", 0.207, 0.4565, 0.6999], ["N", "8f", 0.2086, 0.3377, 0.1868], ["H", "8f", 0.1494, 0.0206, 0.2286], ["H", "8f", 0.1485, 0.1462, 0.7841], ["H", "8f", 0.1532, 0.3086, 0.0183], ["H", "8f", 0.2087, 0.4214, 0.8399]], "relaxed_in": "r²SCAN", "starting_structure": "a guess, made by putting other elements into another crystal's structure, and relaxing or resizing it with learned potentials"}, "values": {"electron_mass_mₑ": 0.49, "electron_masses_by_direction_mₑ": {"along b": 0.47, "at 2° from a": 0.49, "at 2° from the normal to the ab plane": 0.52}, "electron_density_of_states_mass_mₑ": 0.48, "effective_density_of_conduction_states_at_300_K_per_cm3": 8.4e+18, "conduction_bottom_at": "Γ", "distance_to_the_next_conduction_band_of_its_spin_eV": 1.17, "hole_mass_mₑ": 7.2, "hole_masses_by_direction_mₑ": {"at 18° from c": 5.2, "at 18° from the normal to the bc plane": 8.4, "along b": 9.6}, "hole_density_of_states_mass_mₑ": 9.1, "effective_density_of_valence_states_at_300_K_per_cm3": 6.9e+20, "valence_top_at": "zone-boundary point k = (0, 1, 0)", "distance_to_the_next_valence_band_of_its_spin_eV": 0.01}, "ground_state": {"method": "r²SCAN", "program": "dft", "energy_above_hull_meV_per_atom": 0, "magnetic_order": "antiferromagnetic"}, "run_times": {"this_property": ["r²SCAN single point with band energies, 5 runs (28 atoms, 135 k-points, spin-polarised): from 28 s (bands at 54 k-points) to 2.7 min (bands at 320 k-points) on 16 vCPUs, summing to 6.0 min.", "BoltzTraP2, band interpolation and Boltzmann transport (28 atoms, 12 bands, 477 irreducible k-points): 9 s on 4 vCPUs (AMD EPYC).", "Together these used 97 vCPU-minutes."]}}